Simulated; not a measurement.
{"property": "how strain changes a point defect's energies", "host": "4H-SiC", "formula": "SiC", "defect": "C on a site of Si paired with an interstitial H", "symbol": "C_Si–H_i", "method": "Plane-wave PAW DFT, in a supercell of 400 sites with one k-point at Γ, Gaussian smearing of 0.01 eV and no symmetry, at 0 K and without vibrations, dispersion or spin–orbit coupling. Each charge starts from its own lowest site, structure and spin, which a search of many sites, rebonded shapes and random moves had found in r²SCAN and HSE06, without strain and with an older build. HSE06 relaxed the atoms to 0.005 eV/Å without strain, and to 0.01 at each strain of the series. DD-r²SCAN and r²SCAN each moved the atoms again, without strain. Each method has its own lattice and elastic constants, and its cutoff's middle is 510 eV in HSE06, 570 eV in DD-r²SCAN and 570 eV in r²SCAN. DD-r²SCAN is a dielectric-dependent global hybrid on r²SCAN, whose 15.1% of exact exchange is the inverse of r²SCAN's optical permittivity. G₀W₀ gives only the slope of the host's gap, on r²SCAN's orbitals and lattice and among 6×6×2 k-points. Each relaxed cell was searched for lower electronic states, with an open shell's net spin held. A strained one starts from the unstrained structure and magnetic order, so another form may come lower under strain. Dipoles come from the stress less the perfect supercell's, averaged over the defect's own symmetry. Charged formation energies have Kumagai and Oba's correction, with r²SCAN's static permittivity and its slope in the strain. Their dipoles take the band edge's own slope, in place of the program's estimated offset.", "known_error": "Against measurements, and as a share of their mean size, HSE06 missed the volumes of 12 dopants in Si, Ge, GaAs and diamond by 20% on average, the pressure shifts of 16 levels in Si, Ge, GaAs and InP by 19%, and the traceless dipoles of 6 defects in Si and diamond by 26%, with every clear sign right. Most of those levels' shifts are largely the band's own. No other host was checked, and so no oxide or nitride.", "definitions": "Strain and stress are positive in tension. The conventional cell's a lies along x and its b in the plane of x and y, and tensors are listed as xx, yy, zz, yz, xz and xy. The elastic dipole is minus the formation energy's slope in the strain, with the atoms' chemical potentials fixed. The relaxation volume is that energy's slope in the pressure, where 1 Å³ is 6.24 meV/GPa. It's the crystal's change of volume at a fixed number of sites. An atom's listed neighbours are only its nearest, and may leave out bonds that are over about a tenth longer. A charged defect's values depend on where its electrons go, and have the Fermi level tied to the valence band's top unless they name the conduction band. Where a strain splits either edge, dipoles and slopes take its mean, while the series takes the highest valence state and the lowest conduction one. Under biaxial strain the crystal is a film on the named plane with a free face, and under uniaxial stress a bar along the named direction with free sides, both by linear elasticity. Slopes are for the printed orientation under each equivalent plane or direction. The series takes at each sign the one that lowers the energy most, as if the defect could turn. Each charge is oriented and turned by itself, so the difference of two charges' printed slopes needn't be a level's. The values hold only for the printed form and its copies under the host's symmetry. Any form on an unlike site or along an unlike bond (basal instead of along c, or the reverse) wasn't strained, though it can lie close in energy and have slopes of the other sign.", "notes": ["In HSE06's lowest form at the charge -1, the H also has 1 C at 1.59 Å, at the bond's other end."], "host_crystal": {"space_group": "P6_3mc", "a_b_c_Å": {"HSE06": [3.073, 3.073, 10.056], "DD-r²SCAN": [3.069, 3.069, 10.048], "r²SCAN": [3.078, 3.078, 10.077]}, "volume_per_atom_Å3": {"HSE06": 10.28, "DD-r²SCAN": 10.25, "r²SCAN": 10.33}, "bulk_modulus_GPa": {"HSE06": 232, "DD-r²SCAN": 235, "r²SCAN": 227}, "elastic_constants_in_HSE06_GPa": {"C11": 528, "C12": 115, "C13": 57, "C33": 577, "C44": 171, "C66": 207}, "band_gap_eV": {"HSE06": 3.15, "DD-r²SCAN": 3.51, "r²SCAN": 2.61}, "gap_under_pressure_meV_per_GPa": {"HSE06": 2.3, "DD-r²SCAN": 3.0, "r²SCAN": 2.3, "G₀W₀": 4.4}, "dipole_to_add_per_unit_charge_for_the_conduction_band_in_HSE06_eV": [-2.6, -2.6, 6.8, 0.0, 0.0, 0.0]}, "states": [{"charge": 1, "net_spin_μB": 0, "structure_in_HSE06": {"point_group_within_0.1_Å": "m", "in_words": "One H lies between the sites, with 1 C at 1.08 Å. One C has 3 C at 1.52 to 1.53 Å and 1 H at 1.63 Å, and lies 0.55 Å from a site of Si, which in the perfect crystal has 4 neighbours at a mean 1.88 Å.", "nearest_atoms_Å": ["C -0.66 0.38 0.28", "H 0.66 -0.38 -0.28", "C 1.54 -0.89 -0.63", "C -1.62 -0.58 -0.41", "C -0.30 1.69 -0.41", "C -0.30 0.17 1.75"]}, "Bader_charges_and_volumes_in_HSE06": "H +0.02 e and 2.9 Å³; C +0.00 e and 7.1 Å³; the perfect host's C -2.87 e and 16.3 Å³; the perfect host's Si +2.87 e and 4.3 Å³", "elastic_dipole_eV": {"HSE06": [3.2, -5.4, -13.6, 3.6, -6.3, -7.5], "DD-r²SCAN": [3.4, -5.4, -13.6, 3.7, -6.4, -7.6], "r²SCAN": [3.5, -4.9, -13.1, 3.6, -6.2, -7.3]}, "relaxation_volume_Å3": {"HSE06": -3.6, "DD-r²SCAN": -3.6, "r²SCAN": -3.4}, "relaxation_volume_with_the_Fermi_level_at_the_conduction_band_Å3": {"HSE06": -3.3, "DD-r²SCAN": -3.1, "r²SCAN": -3.1}, "slopes_of_the_formation_energy": {"meV_per_%_of_biaxial_strain": {"(0 0 1)": {"HSE06": -6, "DD-r²SCAN": -6, "r²SCAN": -9}}, "meV_per_%_of_strain_under_uniaxial_stress": {"[1 0 0], [0 1 0]": {"HSE06": -54, "DD-r²SCAN": -55, "r²SCAN": -54}, "[1 1 0]": {"HSE06": 102, "DD-r²SCAN": 103, "r²SCAN": 97}}}}, {"charge": 0, "net_spin_μB": 1, "structure_in_HSE06": {"point_group_within_0.04_Å": "m", "in_words": "One H lies between the sites, with 1 C at 1.09 Å. One C has 3 C at 1.56 to 1.57 Å and 1 H at 1.64 Å, and lies 0.60 Å from a site of Si, which in the perfect crystal has 4 neighbours at a mean 1.89 Å. The largest moments, in μB, are 0.43 on C.", "nearest_atoms_Å": ["C 0.00 -0.77 0.28", "H 0.00 0.77 -0.28", "C 0.00 1.81 -0.63", "C -1.36 -1.09 -0.44", "C 0.00 -0.35 1.78", "C 1.36 -1.09 -0.44"]}, "Bader_charges_and_volumes_in_HSE06": "H +0.09 e and 2.8 Å³; C -0.10 e and 7.7 Å³", "elastic_dipole_eV": {"HSE06": [-10.9, 8.4, -9.9, -8.2, 0.0, 0.0], "DD-r²SCAN": [-10.8, 8.9, -9.8, -8.4, 0.0, 0.0], "r²SCAN": [-10.5, 8.8, -9.6, -8.1, 0.0, 0.0]}, "relaxation_volume_Å3": {"HSE06": -2.9, "DD-r²SCAN": -2.7, "r²SCAN": -2.7}, "slopes_of_the_formation_energy": {"meV_per_%_of_biaxial_strain": {"(0 0 1)": {"HSE06": 5, "DD-r²SCAN": 2, "r²SCAN": 1}}, "meV_per_%_of_strain_under_uniaxial_stress": {"[1 0 0]": {"HSE06": 119, "DD-r²SCAN": 119, "r²SCAN": 116}, "[1 1 0], [0 1 0]": {"HSE06": -57, "DD-r²SCAN": -59, "r²SCAN": -58}}}}, {"charge": -1, "net_spin_μB": 0, "structure_in_HSE06": {"point_group_within_0.1_Å": "m", "in_words": "One H has 1 C at 1.10 Å, and lies 0.70 Å from a site of Si, which in the perfect crystal has 4 neighbours at a mean 1.88 Å. One C has 1 H at 1.10 Å and 3 C at 1.61 to 1.62 Å, and lies 0.41 Å from a site of Si, which in the perfect crystal has 4 neighbours at a mean 1.88 Å. The host's other largest moves are C by 0.40 Å.", "nearest_atoms_Å": ["C -0.45 0.26 0.19", "H 0.45 -0.26 -0.19", "C 1.75 -1.01 -0.71", "C -1.59 -0.67 -0.47", "C -0.22 0.12 1.79", "C -0.21 1.72 -0.47"]}, "Bader_charges_and_volumes_in_HSE06": "H +0.20 e and 2.3 Å³; C -0.11 e and 7.3 Å³", "elastic_dipole_eV": {"HSE06": [5.4, -4.1, -6.2, 3.2, -5.5, -8.2], "DD-r²SCAN": [5.9, -3.9, -6.1, 3.3, -5.7, -8.4], "r²SCAN": [5.6, -4.0, -6.1, 3.1, -5.5, -8.3]}, "relaxation_volume_Å3": {"HSE06": -1.2, "DD-r²SCAN": -0.9, "r²SCAN": -1.1}, "relaxation_volume_with_the_Fermi_level_at_the_conduction_band_Å3": {"HSE06": -1.5, "DD-r²SCAN": -1.4, "r²SCAN": -1.5}, "slopes_of_the_formation_energy": {"meV_per_%_of_biaxial_strain": {"(0 0 1)": {"HSE06": -25, "DD-r²SCAN": -31, "r²SCAN": -27}}, "meV_per_%_of_strain_under_uniaxial_stress": {"[1 0 0], [0 1 0]": {"HSE06": -67, "DD-r²SCAN": -71, "r²SCAN": -68}, "[1 1 0]": {"HSE06": 105, "DD-r²SCAN": 105, "r²SCAN": 104}}}}], "levels": [{"transition": "(+1/0)", "notes": ["These charges' lowest forms are different centres, on unlike sites. So this level and its shifts hold only if the defect can move from one to the other."], "above_the_valence_band_eV": {"HSE06": 1.46, "DD-r²SCAN": 1.52, "r²SCAN": 1.07}, "growth_of_its_distance_from_the_valence_band_meV_per_GPa": {"HSE06": 5, "DD-r²SCAN": 5, "r²SCAN": 5}, "growth_of_its_distance_from_the_conduction_band_meV_per_GPa": {"HSE06": -3, "DD-r²SCAN": -2, "r²SCAN": -2}}, {"transition": "(0/-1)", "notes": ["These charges' lowest forms are different centres, on unlike sites. So this level and its shifts hold only if the defect can move from one to the other."], "above_the_valence_band_eV": {"HSE06": 2.58, "DD-r²SCAN": 2.78, "r²SCAN": 2.17}, "growth_of_its_distance_from_the_valence_band_meV_per_GPa": {"HSE06": 11, "DD-r²SCAN": 11, "r²SCAN": 10}, "growth_of_its_distance_from_the_conduction_band_meV_per_GPa": {"HSE06": -8, "DD-r²SCAN": -8, "r²SCAN": -8}}], "agreement_of_the_methods": "Each of the defect's volumes and slopes has 3 methods. Of the 16 that aren't close to zero, they agree on every sign, and their range is a median 6% of the largest size. They agree on the order of the charges' volumes.", "series_in_HSE06": {"hydrostatic_pressure": {"volume_change_%": [-1.5, 0.0, 1.5], "pressure_GPa": [3.6, 0.0, -3.38], "band_gap_eV": [3.153, 3.146, 3.138], "charge_+1": {"change_in_formation_energy_meV": [-81, 0, 77], "the_same_at_the_conduction_band_meV": [-74, 0, 69], "mean_distance_from_H_to_its_1_nearest_C_Å": [1.077, 1.078, 1.08], "mean_distance_from_C_to_its_3_nearest_C_Å": [1.517, 1.523, 1.528]}, "charge_0": {"change_in_formation_energy_meV": [-65, 0, 60], "mean_distance_from_H_to_its_1_nearest_C_Å": [1.092, 1.093, 1.094], "mean_distance_from_C_to_its_3_nearest_C_Å": [1.559, 1.566, 1.573]}, "charge_-1": {"change_in_formation_energy_meV": [-28, 0, 23], "mean_distance_from_H_to_its_1_nearest_C_Å": [1.107, 1.104, 1.102], "mean_distance_from_C_to_its_1_nearest_H_Å": [1.107, 1.104, 1.102]}, "(+1/0)_between_different_centres_above_the_valence_band_eV": [1.477, 1.461, 1.444], "(0/-1)_between_different_centres_above_the_valence_band_eV": [2.621, 2.584, 2.547]}, "biaxial_strain_on_(0 0 1)": {"strain_%": [-2.0, -1.0, 0.0, 1.0, 2.0], "stress_GPa": [-13.7, -6.58, 0.0, 6.06, 11.62], "volume_change_per_unit_strain": 1.8, "band_gap_eV": [2.986, 3.073, 3.146, 3.145, 3.042], "rise_of_the_valence_top_beyond_its_mean_slope_meV": [13, 3, 0, 64, 161], "charge_+1": {"change_in_formation_energy_meV": [-8, 1, 0, 49, 114], "the_same_at_the_conduction_band_meV": [-168, -72, 0, 48, 10], "mean_distance_from_H_to_its_1_nearest_C_Å": [1.073, 1.076, 1.078, 1.08, 1.082], "mean_distance_from_C_to_its_3_nearest_C_Å": [1.512, 1.517, 1.523, 1.527, 1.532]}, "charge_0": {"change_in_formation_energy_meV": [-41, -12, 0, -3, -20], "mean_distance_from_H_to_its_1_nearest_C_Å": [1.087, 1.09, 1.093, 1.095, 1.097], "mean_distance_from_C_to_its_3_nearest_C_Å": [1.552, 1.559, 1.566, 1.572, 1.578]}, "charge_-1": {"change_in_formation_energy_meV": [2, 13, 0, -95, -237], "mean_distance_from_H_to_its_1_nearest_C_Å": [1.112, 1.107, 1.104, 1.101, 1.099], "mean_distance_from_C_to_its_1_nearest_H_Å": [1.112, 1.107, 1.104, 1.101, 1.099]}, "(+1/0)_between_different_centres_above_the_valence_band_eV": [1.428, 1.447, 1.461, 1.41, 1.326], "(0/-1)_between_different_centres_above_the_valence_band_eV": [2.627, 2.61, 2.584, 2.492, 2.368]}, "uniaxial_stress_along_[1 0 0]_unless_another_is_named": {"strain_%": [-1.0, 0.0, 1.0], "stress_GPa": [-5.12, 0.0, 4.87], "volume_change_per_unit_strain": 0.71, "band_gap_eV": [3.04, 3.146, 3.069], "rise_of_the_valence_top_beyond_its_mean_slope_meV": [55, 0, 50], "charge_+1": {"direction": ["[1 1 0]", null, "[1 0 0]"], "change_in_formation_energy_meV": [-49, 0, -10], "the_same_at_the_conduction_band_meV": [-155, 0, -87], "mean_distance_from_H_to_its_1_nearest_C_Å": [1.078, 1.078, 1.079], "mean_distance_from_C_to_its_3_nearest_C_Å": [1.519, 1.523, 1.523]}, "charge_0": {"direction": ["[1 0 0]", null, "[1 1 0]"], "change_in_formation_energy_meV": [-121, 0, -61], "mean_distance_from_H_to_its_1_nearest_C_Å": [1.093, 1.093, 1.094], "mean_distance_from_C_to_its_3_nearest_C_Å": [1.561, 1.566, 1.567]}, "charge_-1": {"direction": ["[1 1 0]", null, "[1 0 0]"], "change_in_formation_energy_meV": [-162, 0, -122], "mean_distance_from_H_to_its_1_nearest_C_Å": [1.106, 1.104, 1.103], "mean_distance_from_C_to_its_1_nearest_H_Å": [1.106, 1.104, 1.103]}, "(+1/0)_between_different_centres_above_the_valence_band_eV": [1.389, 1.461, 1.41], "(0/-1)_between_different_centres_above_the_valence_band_eV": [2.543, 2.584, 2.523]}}, "run_times": ["HSE06 relaxation and search for lower states of the perfect supercell, in the DFT code (400 atoms): 40 s on one H200.", "HSE06 relaxation and search for lower states, in the DFT code, 3 runs (401 atoms): 41 to 44 s each on one H100.", "HSE06 relaxations and searches for lower states under strain of the perfect supercell, in the DFT code, 2 runs (400 atoms): 72 to 78 s each on one H200.", "HSE06 relaxations and searches for lower states under strain of the perfect supercell, in the DFT code, 2 runs (400 atoms): 73 to 140 s each on one H100.", "HSE06 relaxations and searches for lower states under strain, in the DFT code, 3 runs (401 atoms): 257 to 391 s each on one H100.", "DD-r²SCAN relaxation and search for lower states of the perfect supercell, in the DFT code (400 atoms): 55 s on one H200.", "DD-r²SCAN relaxation and search for lower states, in the DFT code, 3 runs (401 atoms): 55 to 87 s each on one H100.", "r²SCAN relaxation and search for lower states of the perfect supercell, in the DFT code (400 atoms): 135 s on 16 vCPUs (AMD EPYC).", "r²SCAN relaxation and search for lower states, in the DFT code, 3 runs (401 atoms): 339 to 686 s each on 16 vCPUs (Intel Xeon)."]}